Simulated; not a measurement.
{"material": "Cmcm SrSn(010) on P6₃mc CdSe(10-10)", "family": "metals on semiconductors and insulators", "design": {"substrate": "CdSe", "film": "SrSn", "fit": 1}, "method": "One abrupt interface between two stoichiometric slabs in vacuum, at 0 K, with the film strained to the substrate. Indices are on the axes of each space group's standard setting. Each crystal was relaxed beforehand in r²SCAN+rVV10 in VASP. The learned potential PET-MAD ranked its faces and endings, and with D3 chose the arrangement, and but for magnetic metals and some other magnets set the film's thinning and inner displacements and each slab's far face, which DFT holds as they are. r²SCAN+rVV10 in our DFT code (PAW, 480 eV, dipole correction) relaxed up to 6 Å on each side of the interface, and the same atoms of each slab alone, for up to three pairs of endings. The values are those of the pair with the highest work of separation less the cost of its two cuts, which is the potential's less what the bare slabs gain in DFT. Band edges are those of the unstrained bulk crystals in HSE06, plus any spin–orbit shift from r²SCAN in VASP, lined up by the atoms' potentials in each slab's middle, and followed to the interface along any field there.", "check_against_measurements": {"summary": "The barriers were compared with published measurements on 249 pairs, whatever face was measured and with a pair's two barriers related by its measured gap, and were 0.45 eV off for electrons and 0.53 for holes (root mean square), with the largest misses on wide gaps. Their differences between two substrates under one metal beat predicting none, though for electrons only narrowly without the gaps of over 5 eV, but those between two metals on one substrate didn't: they were 0.44 eV off against 0.38, though 70% of those measured at 0.2 eV or more had the right sign. The works were compared with those of 62 pairs, mostly from liquid drops on ceramics or glass and then raised by 28% (the median by which the solid metals' calculated surface energies exceed their liquids' measured surface tensions), and were 0.76 J/m² too high on average, most of all on nitrides, SiC and diamond, and their differences were worse than predicting none (1.04 against 0.54 J/m²). The dipole is unchecked. Where two metals' barriers were calculated to differ by 0.65 eV or more, the measured difference was typically a third of that, so a ranking of metals is the calculation's, and may not hold in real contacts. The 25 electron barriers that were calculated at 0.6 eV or less, with 1.5 eV or more for holes, were 0.5 eV too low on average. About a fifth of the library was added after this comparison: most of its magnets, ordered alloys and semimetals, every crystal of over 24 atoms, and those with Pr, Nd or a noble gas. Eleven electron barriers with those metals, seven of them Cr's, were then 0.77 eV off, or 0.43 without Cr on BN, which was 2.2 eV too low. Three more were stopped unfinished.", "properties": {"electron barrier": {"bar": "missed, with an error in a change of substrate of 0.63 eV, against a bar of 0.40 and 1.31 for predicting no change", "least_change_taken_as_resolved": "0.65 eV"}, "hole barrier": {"bar": "missed, with an error in a change of substrate of 0.80 eV, against a bar of 0.40 and 1.71 for predicting no change", "least_change_taken_as_resolved": "0.8 eV"}}, "failed": {"a barrier's change between two metals on one substrate": "an error of 0.44 eV, against a bar of 0.40 and 0.38 for predicting no change", "work of separation": "an error in a change of 1.04 J/m², against a bar of 0.45 and 0.54 for predicting no change"}}, "known_limit": "Against measurements of liquid metals on crystals with a gap, this method's works of separation did worse than predicting no change. They are those of ideal, clean faces, and can be many times the measured ones, above all on diamond, SiC and nitrides.", "warnings": ["Nothing tests how far the two crystals would react in time, or whether this interface could be grown. Other faces, endings or oxygen contents can give very different values."], "caution": "Some of these results are doubtful; see the notes after them.", "substrate": {"formula": "CdSe", "space_group": "P6_3mc", "lattice_lengths_A": [4.328, 4.328, 7.049], "face": "(10-10)", "cells_in_the_ending": 1, "outer_planes_before_relaxing": "CdSe, CdSe at 1.2 Å", "on_the_relaxed_bare_face": "each element's outermost atom lies at a depth of 0.0 Å for Se and 0.8 Å for Cd", "hse06_gap_eV": 1.46, "r2scan_rvv10_gap_without_spin_orbit_coupling_eV": 1.08, "spin_orbit_coupling_included": true, "bare_ionisation_energy_eV": 6.23, "bare_electron_affinity_eV": 4.77}, "film": {"formula": "SrSn", "space_group": "Cmcm", "lattice_lengths_A": [5.071, 12.067, 4.5], "face": "(010)", "cells_in_the_ending": 1, "outer_planes_before_relaxing": "Sr, Sn at 0.7 Å, Sn at 2.6 Å", "on_the_relaxed_bare_face": "each element's outermost atom lies at a depth of 0.0 Å for Sr and 0.5 Å for Sn", "note": "The lattice lengths are the unstrained crystal's, and the bare levels the strained film's.", "bare_work_function_eV": 2.11}, "fit": "4 cells of SrSn(010) on 3 of CdSe(10-10), with [001] along [1-210], in 91.5 Å² and 104 atoms; the film is strained by +4.2% and −3.8% in the plane and +0.3% along its normal", "values": {"electron_barrier_eV": -0.36, "hole_barrier_eV": 1.82, "work_of_separation_J_per_m2": 0.88, "shortest_distance_across_A": 2.82, "interface_dipole_eV": -2.3}, "standard_errors": {"electron_barrier_eV": 0.36, "hole_barrier_eV": 0.36, "interface_dipole_eV": 0.36}, "definitions": {"electron_barrier_eV": "The substrate's conduction edge less the Fermi level.", "hole_barrier_eV": "The Fermi level less the substrate's valence edge.", "work_of_separation_J_per_m2": "The energy to part the interface into two relaxed slabs, with the film still strained.", "shortest_distance_across_A": "The shortest distance between an atom of the substrate and one of the film.", "interface_dipole_eV": "How far joining raises the film's levels against the substrate's, from where a common vacuum level puts them.", "standard_errors": "Rough allowances for tied endings, a field in a slab, charge in r²SCAN's bands or a semimetal's gap on the k-mesh. They aren't statistical, and leave out the method's own error."}, "search": ["the learned potential PET-MAD, with D3's dispersion, relaxed 32 placings, and has a work of separation of 0.91 J/m² for this one", "CdSe ends, before relaxing and in one cell of its face, in CdSe, CdSe at 1.2 Å", "SrSn ends, before relaxing and in one cell of its face, in Sr, Sn at 0.7 Å, Sn at 2.6 Å"], "other_endings": [], "bonding": "shortest distance across 2.82 Å (Sn–Cd, the film's atom first); contacts within 1.17 times their covalent radii and 0.7 Å of both atoms' shortest: Sn–Cd 3.3 per nm² at 2.82–3.01 Å, Sr–Se 7.6 per nm² at 3.14–3.23 Å, Sr–Cd 7.6 per nm² at 3.44–3.81 Å", "structure": {"cell_A": [[4.328, 0.0, 0.0], [0.0, 21.146, 0.0], [0.0, 0.0, 44.8]], "symbols": "Cd Se Cd Se Cd Se Cd Se Cd Se Cd Se Cd Se Cd Se Cd Se Cd Se Cd Se Cd Se Cd Se Cd Se Cd Se Cd Se Cd Se Cd Se Cd Se Cd Se Cd Se Cd Se Cd Se Cd Se Cd Se Cd Se Cd Se Cd Se Cd Se Cd Se Cd Se Cd Se Cd Se Cd Se Cd Se Cd Se Sr Sn Sn Sr Sr Sn Sn Sr Sr Sn Sn Sr Sr Sn Sn Sr Sr Sn Sn Sr Sr Sn Sn Sr Sr Sn Sn Sr Sr Sn Sn Sr", "substrate_atoms": 72, "positions_from_the_learned_potential_A": [[2.17, 6.54, 7.4], [2.16, 4.15, 6.56], [0.0, 3.52, 7.91], [0.0, 0.8, 8.03], [0.0, 7.0, 10.55], [4.33, 4.35, 10.46], [2.16, 3.52, 11.74], [2.16, 0.87, 11.74], [2.16, 7.05, 14.24], [2.16, 4.39, 14.24], [0.0, 3.52, 15.49], [0.0, 0.87, 15.49], [4.33, 7.05, 17.99], [4.33, 4.39, 17.99], [2.16, 3.52, 19.24], [2.16, 0.87, 19.24], [2.16, 7.05, 21.74], [2.16, 4.39, 21.74], [0.0, 3.74, 23.13], [4.33, 1.06, 22.81], [4.32, 7.18, 25.59], [4.32, 4.34, 25.85], [2.16, 2.94, 26.92], [2.17, 0.33, 26.43], [2.17, 13.58, 7.4], [2.16, 11.2, 6.56], [0.0, 10.57, 7.91], [0.0, 7.85, 8.03], [0.0, 14.05, 10.55], [4.33, 11.4, 10.46], [2.16, 10.57, 11.74], [2.16, 7.92, 11.74], [2.16, 14.1, 14.24], [2.16, 11.44, 14.24], [0.0, 10.57, 15.49], [0.0, 7.92, 15.49], [4.33, 14.1, 17.99], [4.33, 11.44, 17.99], [2.16, 10.57, 19.24], [2.16, 7.92, 19.24], [2.16, 14.1, 21.74], [2.16, 11.44, 21.74], [0.0, 10.5, 22.94], [0.0, 7.85, 23.04], [4.32, 14.08, 25.22], [4.32, 11.48, 25.47], [2.16, 11.38, 27.0], [2.16, 8.43, 26.6], [2.17, 20.63, 7.4], [2.16, 18.25, 6.56], [0.0, 17.62, 7.91], [0.0, 14.9, 8.03], [0.0, 21.1, 10.55], [4.33, 18.45, 10.46], [2.16, 17.62, 11.74], [2.16, 14.97, 11.74], [2.16, 21.14, 14.24], [2.16, 18.49, 14.24], [0.0, 17.62, 15.49], [0.0, 14.97, 15.49], [4.33, 21.14, 17.99], [4.33, 18.49, 17.99], [2.16, 17.62, 19.24], [2.16, 14.97, 19.24], [2.16, 21.14, 21.74], [2.16, 18.49, 21.74], [0.0, 17.65, 22.95], [4.33, 15.03, 22.85], [0.01, 20.88, 24.98], [4.32, 18.29, 25.55], [2.16, 17.56, 26.92], [2.16, 14.89, 26.6], [2.16, 17.61, 38.24], [4.32, 14.97, 37.76], [2.15, 20.25, 35.76], [4.32, 17.61, 35.04], [2.15, 20.33, 32.16], [4.32, 17.53, 31.6], [2.15, 17.88, 29.74], [4.32, 15.01, 28.84], [2.16, 12.33, 38.24], [4.32, 9.68, 37.76], [2.15, 14.96, 35.76], [4.32, 12.32, 35.04], [2.15, 14.89, 32.22], [4.32, 12.15, 31.59], [2.15, 12.35, 29.7], [4.32, 9.31, 28.77], [2.16, 7.04, 38.24], [4.32, 4.4, 37.76], [2.15, 9.68, 35.76], [4.32, 7.03, 35.04], [2.15, 9.63, 32.3], [4.32, 7.01, 31.85], [2.15, 7.0, 29.98], [4.32, 4.63, 29.04], [2.16, 1.75, 38.24], [4.32, 20.26, 37.76], [2.15, 4.39, 35.76], [4.32, 1.75, 35.04], [2.15, 4.42, 32.39], [4.31, 1.91, 31.65], [2.15, 1.89, 29.74], [4.33, 20.5, 28.58]], "relaxed_positions_A": [[2.17, 6.54, 7.4], [2.16, 4.15, 6.56], [0.0, 3.52, 7.91], [0.0, 0.8, 8.03], [0.0, 7.0, 10.55], [4.33, 4.35, 10.46], [2.16, 3.52, 11.74], [2.16, 0.87, 11.74], [2.16, 7.05, 14.24], [2.16, 4.39, 14.24], [0.0, 3.52, 15.49], [0.0, 0.87, 15.49], [4.33, 7.05, 17.99], [4.33, 4.39, 17.99], [2.16, 3.52, 19.24], [2.16, 0.87, 19.24], [2.16, 7.05, 21.74], [2.16, 4.39, 21.74], [-0.0, 3.73, 23.16], [4.33, 1.05, 22.79], [4.32, 7.16, 25.6], [4.32, 4.38, 25.81], [2.16, 2.96, 26.92], [2.16, 0.35, 26.39], [2.17, 13.58, 7.4], [2.16, 11.2, 6.56], [0.0, 10.57, 7.91], [0.0, 7.85, 8.03], [0.0, 14.05, 10.55], [4.33, 11.4, 10.46], [2.16, 10.57, 11.74], [2.16, 7.92, 11.74], [2.16, 14.1, 14.24], [2.16, 11.44, 14.24], [0.0, 10.57, 15.49], [0.0, 7.92, 15.49], [4.33, 14.1, 17.99], [4.33, 11.44, 17.99], [2.16, 10.57, 19.24], [2.16, 7.92, 19.24], [2.16, 14.1, 21.74], [2.16, 11.44, 21.74], [0.0, 10.5, 22.99], [-0.0, 7.85, 23.02], [4.32, 14.1, 25.21], [4.32, 11.5, 25.47], [2.16, 11.38, 27.02], [2.16, 8.46, 26.52], [2.17, 20.63, 7.4], [2.16, 18.25, 6.56], [0.0, 17.62, 7.91], [0.0, 14.9, 8.03], [0.0, 21.1, 10.55], [4.33, 18.45, 10.46], [2.16, 17.62, 11.74], [2.16, 14.97, 11.74], [2.16, 21.14, 14.24], [2.16, 18.49, 14.24], [0.0, 17.62, 15.49], [0.0, 14.97, 15.49], [4.33, 21.14, 17.99], [4.33, 18.49, 17.99], [2.16, 17.62, 19.24], [2.16, 14.97, 19.24], [2.16, 21.14, 21.74], [2.16, 18.49, 21.74], [0.0, 17.67, 23.0], [4.33, 15.05, 22.82], [-0.0, 20.88, 24.98], [4.32, 18.29, 25.57], [2.16, 17.57, 26.97], [2.16, 14.89, 26.56], [2.16, 17.61, 38.28], [4.32, 14.96, 37.8], [2.16, 20.24, 35.8], [4.32, 17.6, 35.08], [2.16, 20.33, 32.23], [4.32, 17.47, 31.59], [2.16, 18.06, 29.74], [4.32, 15.11, 28.83], [2.16, 12.32, 38.28], [4.32, 9.68, 37.8], [2.16, 14.96, 35.8], [4.32, 12.32, 35.08], [2.16, 14.86, 32.26], [4.32, 12.06, 31.58], [2.16, 12.46, 29.7], [4.32, 9.31, 28.75], [2.16, 7.04, 38.28], [4.32, 4.39, 37.8], [2.16, 9.67, 35.8], [4.32, 7.03, 35.08], [2.16, 9.59, 32.34], [4.32, 6.96, 31.86], [2.16, 6.99, 29.98], [4.32, 4.61, 29.03], [2.16, 1.75, 38.28], [4.32, 20.25, 37.8], [2.16, 4.39, 35.8], [4.32, 1.74, 35.08], [2.16, 4.4, 32.45], [4.32, 1.9, 31.69], [2.16, 1.91, 29.75], [4.32, 20.58, 28.6]], "largest_force_eV_per_A": 0.043}, "notes_on_the_results": {"warnings": ["The Fermi level has reached r²SCAN's own conduction band, whose carriers hold it back, so the barriers are less sure. The edges are read just behind the relaxed atoms.", "A negative barrier's size isn't reliable, since the edges were corrected after the charge had settled, and the k-mesh misses the band's extremum. It means that there is little or no barrier, and that the other is about the gap."]}, "run_times": ["structure search with the learned potential PET-MAD and D3 (104 atoms): 96 s on 16 vCPUs (AMD EPYC).", "r²SCAN+rVV10 potentials and edges of a bulk crystal in our DFT code (4 atoms): 6 s on 16 vCPUs (AMD EPYC).", "HSE06 band edges of a bulk crystal in our DFT code (4 atoms): 26 s on 16 vCPUs (Intel Xeon).", "r²SCAN+rVV10 relaxation of a slab in our DFT code, 3 runs (32 to 104 atoms): 47 to 708 s each on 16 vCPUs (Intel Xeon).", "r²SCAN+rVV10 single point of a slab in our DFT code, 3 runs (32 to 104 atoms): 19 to 359 s each on 16 vCPUs (Intel Xeon)."]}